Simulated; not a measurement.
{"material": "Im-3m W(110) on I-42d CuInTe₂(110)", "family": "metals on semiconductors and insulators", "design": {"substrate": "CuInTe2", "film": "W", "fit": 1}, "method": "One abrupt interface between two stoichiometric slabs in vacuum, at 0 K, with the film strained to the substrate. Indices are on the axes of each space group's standard setting. Each crystal was relaxed beforehand in r²SCAN+rVV10 in VASP. The learned potential PET-MAD ranked its faces and endings, and with D3 chose the arrangement, and but for magnetic metals and some other magnets set the film's thinning and inner displacements and each slab's far face, which DFT holds as they are. r²SCAN+rVV10 in our DFT code (PAW, 480 eV, dipole correction) relaxed up to 6 Å on each side of the interface, and the same atoms of each slab alone, for up to three pairs of endings. The values are those of the pair with the highest work of separation less the cost of its two cuts, which is the potential's less what the bare slabs gain in DFT. Band edges are those of the unstrained bulk crystals in HSE06, plus any spin–orbit shift from r²SCAN in VASP, lined up by the atoms' potentials in each slab's middle, and followed to the interface along any field there.", "check_against_measurements": {"summary": "The barriers were compared with published measurements on 249 pairs, whatever face was measured and with a pair's two barriers related by its measured gap, and were 0.45 eV off for electrons and 0.53 for holes (root mean square), with the largest misses on wide gaps. Their differences between two substrates under one metal beat predicting none, though for electrons only narrowly without the gaps of over 5 eV, but those between two metals on one substrate didn't: they were 0.44 eV off against 0.38, though 70% of those measured at 0.2 eV or more had the right sign. The works were compared with those of 62 pairs, mostly from liquid drops on ceramics or glass and then raised by 28% (the median by which the solid metals' calculated surface energies exceed their liquids' measured surface tensions), and were 0.76 J/m² too high on average, most of all on nitrides, SiC and diamond, and their differences were worse than predicting none (1.04 against 0.54 J/m²). The dipole is unchecked. Where two metals' barriers were calculated to differ by 0.65 eV or more, the measured difference was typically a third of that, so a ranking of metals is the calculation's, and may not hold in real contacts. The 25 electron barriers that were calculated at 0.6 eV or less, with 1.5 eV or more for holes, were 0.5 eV too low on average. About a fifth of the library was added after this comparison: most of its magnets, ordered alloys and semimetals, every crystal of over 24 atoms, and those with Pr, Nd or a noble gas. Eleven electron barriers with those metals, seven of them Cr's, were then 0.77 eV off, or 0.43 without Cr on BN, which was 2.2 eV too low. Three more were stopped unfinished.", "properties": {"electron barrier": {"bar": "missed, with an error in a change of substrate of 0.63 eV, against a bar of 0.40 and 1.31 for predicting no change", "least_change_taken_as_resolved": "0.65 eV"}, "hole barrier": {"bar": "missed, with an error in a change of substrate of 0.80 eV, against a bar of 0.40 and 1.71 for predicting no change", "least_change_taken_as_resolved": "0.8 eV"}}, "failed": {"a barrier's change between two metals on one substrate": "an error of 0.44 eV, against a bar of 0.40 and 0.38 for predicting no change", "work of separation": "an error in a change of 1.04 J/m², against a bar of 0.45 and 0.54 for predicting no change"}}, "warnings": ["Nothing tests how far the two crystals would react in time, or whether this interface could be grown. Other faces, endings or oxygen contents can give very different values."], "caution": "Some of these results are doubtful; see the notes after them.", "substrate": {"formula": "CuInTe2", "space_group": "I-42d", "lattice_lengths_A": [6.209, 6.209, 12.407], "face": "(110)", "cells_in_the_ending": 1, "outer_planes_before_relaxing": "CuInTe, Te at 0.3 Å, CuInTe at 2.3 Å, Te at 2.5 Å", "on_the_relaxed_bare_face": "each element's outermost atom lies at a depth of 0.0 Å for Te, 0.9 Å for Cu and 0.9 Å for In", "hse06_gap_eV": 0.83, "r2scan_rvv10_gap_without_spin_orbit_coupling_eV": 0.46, "spin_orbit_coupling_included": true, "bare_ionisation_energy_eV": 5.0, "bare_electron_affinity_eV": 4.17}, "film": {"formula": "W", "space_group": "Im-3m", "lattice_lengths_A": [3.159, 3.159, 3.159], "face": "(110)", "cells_in_the_ending": 1, "outer_planes_before_relaxing": "W, W at 2.2 Å", "note": "The lattice lengths are the unstrained crystal's, and the bare levels the strained film's.", "bare_work_function_eV": 5.04}, "fit": "8 cells of W(110) on 1 of CuInTe₂(110), with [1-1-2] along [1-11], in 54.5 Å² and 92 atoms; the film is strained by −1.7% and −1.8% in the plane and +1.5% along its normal", "values": {"electron_barrier_eV": 0.15, "hole_barrier_eV": 0.68, "work_of_separation_J_per_m2": 2.05, "shortest_distance_across_A": 2.59, "interface_dipole_eV": 0.73}, "standard_errors": {"electron_barrier_eV": 0.2, "hole_barrier_eV": 0.2, "interface_dipole_eV": 0.2}, "definitions": {"electron_barrier_eV": "The substrate's conduction edge less the Fermi level.", "hole_barrier_eV": "The Fermi level less the substrate's valence edge.", "work_of_separation_J_per_m2": "The energy to part the interface into two relaxed slabs, with the film still strained.", "shortest_distance_across_A": "The shortest distance between an atom of the substrate and one of the film.", "interface_dipole_eV": "How far joining raises the film's levels against the substrate's, from where a common vacuum level puts them.", "standard_errors": "Rough allowances for tied endings, a field in a slab, charge in r²SCAN's bands or a semimetal's gap on the k-mesh. They aren't statistical, and leave out the method's own error."}, "search": ["the learned potential PET-MAD, with D3's dispersion, relaxed 32 placings, and has a work of separation of 2.10 J/m² for this one", "CuInTe₂ ends, before relaxing and in one cell of its face, in CuInTe, Te at 0.3 Å, CuInTe at 2.3 Å, Te at 2.5 Å"], "other_endings": [], "bonding": "shortest distance across 2.59 Å (W–Cu, the film's atom first); contacts within 1.17 times their covalent radii and 0.7 Å of both atoms' shortest: W–Cu 7.3 per nm² at 2.59–3.23 Å, W–In 5.5 per nm² at 2.67–3.09 Å, W–Te 11.0 per nm² at 2.72–2.92 Å", "structure": {"cell_A": [[7.6, 0.0, 0.0], [-2.527, 7.167, 0.0], [0.0, 0.0, 50.4]], "symbols": "Te Cu In Te Te Cu In Te Te Cu In Te Te Cu In Te Te Cu In Te Te Cu In Te Te Cu In Te Te Cu In Te Te Cu In Te Te Cu In Te Te Cu In Te W W W W W W W W W W W W W W W W W W W W W W W W W W W W W W W W W W W W W W W W W W W W W W W W", "substrate_atoms": 44, "positions_from_the_learned_potential_A": [[-0.02, 2.8, 7.45], [2.16, 3.86, 8.26], [7.07, 0.18, 8.28], [2.29, 6.18, 7.34], [3.76, 2.51, 9.67], [1.48, 7.07, 9.61], [-1.27, 3.65, 9.8], [-1.06, 6.42, 9.97], [2.63, 6.36, 11.82], [-2.52, 7.16, 11.96], [2.54, 3.55, 11.98], [-0.08, 2.56, 12.13], [-1.35, 6.15, 14.02], [6.34, 3.58, 14.17], [3.8, 0.0, 14.17], [3.89, 2.81, 14.32], [0.09, 2.81, 16.22], [2.54, 3.58, 16.37], [7.6, 0.0, 16.37], [2.45, 6.15, 16.52], [3.72, 2.56, 18.41], [3.8, 0.0, 18.56], [6.34, 3.58, 18.56], [-1.17, 6.39, 18.71], [2.63, 6.39, 20.61], [7.6, 0.0, 20.76], [2.54, 3.58, 20.76], [-0.08, 2.56, 20.91], [-1.35, 6.15, 22.8], [6.34, 3.58, 22.95], [3.8, 0.0, 22.95], [3.89, 2.81, 23.1], [0.1, 2.75, 24.96], [2.45, 3.7, 25.0], [-2.49, 7.1, 25.21], [2.42, 6.21, 25.36], [3.71, 2.67, 26.95], [3.66, 0.12, 27.3], [-1.2, 3.45, 27.36], [-1.21, 6.26, 27.64], [4.91, 0.37, 29.63], [5.08, 6.04, 29.85], [3.21, 3.8, 29.43], [0.48, 2.36, 29.51], [0.17, 1.77, 43.06], [1.43, 0.88, 40.87], [0.16, 1.77, 38.61], [1.43, 0.88, 36.34], [0.17, 1.78, 34.05], [1.42, 0.86, 31.82], [0.17, 4.46, 43.06], [1.43, 3.57, 40.87], [0.16, 4.46, 38.61], [1.43, 3.56, 36.35], [0.17, 4.46, 34.09], [1.45, 3.6, 31.82], [5.23, 0.87, 43.06], [3.97, 7.15, 40.87], [5.23, 0.88, 38.61], [3.97, 7.15, 36.35], [5.22, 0.89, 34.08], [3.96, 7.15, 31.89], [5.23, 3.56, 43.06], [6.5, 2.67, 40.87], [5.23, 3.57, 38.61], [6.5, 2.67, 36.35], [5.23, 3.56, 34.1], [6.5, 2.68, 31.81], [5.24, 6.25, 43.06], [-1.1, 5.36, 40.87], [5.23, 6.25, 38.61], [-1.1, 5.36, 36.35], [5.24, 6.25, 34.09], [-1.07, 5.35, 31.89], [0.17, 7.15, 43.06], [1.43, 6.25, 40.87], [0.16, 7.15, 38.61], [1.43, 6.26, 36.35], [0.17, 7.16, 34.08], [1.42, 6.23, 31.86], [2.7, 2.67, 43.06], [3.96, 1.77, 40.87], [2.69, 2.67, 38.61], [3.96, 1.77, 36.35], [2.69, 2.68, 34.09], [3.95, 1.79, 31.83], [2.7, 5.35, 43.06], [3.97, 4.46, 40.87], [2.7, 5.36, 38.61], [3.96, 4.46, 36.35], [2.69, 5.36, 34.11], [4.0, 4.46, 31.89]], "relaxed_positions_A": [[-0.02, 2.8, 7.45], [2.16, 3.86, 8.26], [7.07, 0.18, 8.28], [2.29, 6.18, 7.34], [3.76, 2.51, 9.67], [1.48, 7.07, 9.61], [-1.27, 3.65, 9.8], [-1.06, 6.42, 9.97], [2.63, 6.36, 11.82], [-2.52, 7.16, 11.96], [2.54, 3.55, 11.98], [-0.08, 2.56, 12.13], [-1.35, 6.15, 14.02], [6.34, 3.58, 14.17], [3.8, 0.0, 14.17], [3.89, 2.81, 14.32], [0.09, 2.81, 16.22], [2.54, 3.58, 16.37], [7.6, 0.0, 16.37], [2.45, 6.15, 16.52], [3.72, 2.56, 18.41], [3.8, 0.0, 18.56], [6.34, 3.58, 18.56], [-1.17, 6.39, 18.71], [2.63, 6.39, 20.61], [7.6, 0.0, 20.76], [2.54, 3.58, 20.76], [-0.08, 2.56, 20.91], [-1.35, 6.15, 22.8], [6.34, 3.58, 22.95], [3.8, 0.0, 22.95], [3.89, 2.81, 23.1], [0.12, 2.71, 24.92], [2.47, 3.67, 25.01], [-2.48, 7.06, 25.24], [2.42, 6.18, 25.34], [3.72, 2.6, 26.94], [3.64, 0.07, 27.28], [-1.17, 3.42, 27.31], [-1.22, 6.23, 27.68], [4.8, 0.33, 29.66], [5.0, 6.05, 29.87], [3.35, 3.65, 29.47], [0.41, 2.39, 29.58], [0.14, 1.83, 43.12], [1.4, 0.94, 40.93], [0.13, 1.84, 38.68], [1.4, 0.94, 36.41], [0.13, 1.83, 34.12], [1.39, 0.92, 31.9], [0.14, 4.52, 43.12], [1.4, 3.63, 40.93], [0.13, 4.53, 38.68], [1.39, 3.63, 36.41], [0.13, 4.52, 34.14], [1.42, 3.66, 31.88], [5.2, 0.94, 43.12], [3.94, 7.21, 40.93], [5.2, 0.94, 38.68], [3.94, 7.22, 36.41], [5.2, 0.95, 34.15], [3.92, 7.21, 31.91], [5.2, 3.63, 43.12], [6.47, 2.73, 40.93], [5.2, 3.63, 38.68], [6.47, 2.73, 36.41], [5.19, 3.62, 34.16], [6.48, 2.76, 31.9], [5.21, 6.31, 43.12], [-1.13, 5.42, 40.93], [5.2, 6.32, 38.68], [-1.13, 5.42, 36.41], [5.21, 6.32, 34.14], [-1.11, 5.42, 31.93], [0.14, 7.21, 43.12], [1.4, 6.32, 40.93], [0.13, 7.21, 38.68], [1.4, 6.32, 36.41], [0.14, 7.22, 34.14], [1.37, 6.3, 31.93], [2.67, 2.73, 43.12], [3.93, 1.84, 40.93], [2.66, 2.73, 38.68], [3.93, 1.84, 36.41], [2.66, 2.74, 34.14], [3.95, 1.83, 31.89], [2.67, 5.42, 43.12], [3.94, 4.52, 40.93], [2.67, 5.42, 38.68], [3.93, 4.53, 36.41], [2.67, 5.43, 34.15], [3.95, 4.53, 31.92]], "largest_force_eV_per_A": 0.066}, "notes_on_the_results": {"known_limit": "Against measurements of liquid metals on crystals with a gap, this method's works of separation did worse than predicting no change. They are those of ideal, clean faces, and can be many times the measured ones, above all on diamond, SiC and nitrides. Our DFT code often warns that a k-mesh, which is shifted off Γ, lacks the crystal's symmetry. For 107 bulk crystals with that warning, the HSE06 gaps were within 0.1 eV of VASP's. Its effect on the slabs is untested. ", "warnings": ["The Fermi level has reached r²SCAN's own conduction band, whose carriers hold it back, so the barriers are less sure. The edges are read just behind the relaxed atoms."]}, "run_times": ["structure search with the learned potential PET-MAD and D3 (92 atoms): 104 s on 16 vCPUs (AMD EPYC).", "r²SCAN+rVV10 potentials and edges of a bulk crystal in our DFT code (8 atoms): 7 s on 16 vCPUs (AMD EPYC).", "HSE06 band edges of a bulk crystal in our DFT code (8 atoms): 14 s on 16 vCPUs (AMD EPYC).", "r²SCAN+rVV10 relaxation of a slab in our DFT code, 3 runs (44 to 92 atoms): 46 to 308 s each on 16 vCPUs (AMD EPYC, Intel Xeon).", "r²SCAN+rVV10 single point of a slab in our DFT code (92 atoms): 184 s on 60 vCPUs (Intel Xeon).", "r²SCAN+rVV10 single point of a slab in our DFT code, 2 runs (44 to 48 atoms): 92 s each on 16 vCPUs (AMD EPYC, Intel Xeon)."]}